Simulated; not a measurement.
{"title": "Ordered monolayers of R–SH (R = octadecyl) on bare RuAl(110)", "method": "Plane-wave PAW DFT in VASP 6.6.1, at 0 K with no vibrations. rev-vdW-DF2 relaxed the structures, and r²SCAN+rVV10, optB88-vdW and BEEF-vdW are single points on those. The three vdW-DFs use VASP's recommended PAW datasets at 500 eV, and r²SCAN+rVV10 harder ones at 600 eV. The single points have real-space projectors, a dipole correction and on a metal a finer mesh of k-points than the relaxations. Smearing is Gaussian, of 0.15 eV on a metal and otherwise 0.03, and energies are extrapolated to none. At each density, rigid molecules with extended chains were packed from random starts, the learned potential PET-MAD-S with D3 relaxed and varied the best of those, and DFT relaxed the lowest few. The free molecule is the lowest of up to four conformers, with its chain extended. Where a layer seemed to lie too high it had a further start, which was built from a like layer with another tail or on a like face, or came from a longer search on the potential.", "known_errors": "This kind of calculation missed our marks against measured monolayers, each of which was compared at its measured density, or else at the one with the lowest energy per molecule. For 33 layers the change of work function was off by 0.5 to 0.6 eV (69 to 87%, by the functional), mostly too negative, which is about as poor as guessing one value. Only 8 of those were measured from a clean face, and there rev-vdW-DF2 was off by 0.4 eV (56%). The tilts of 22 were off by 23° (109%), mostly too large. The thicknesses of 13 were off by 18%, and the densities of 18 by 19%, both mostly too small. The energies are unchecked. A second, harder search of 55 random layers found a packing over 0.1 eV lower for 3 of them, by up to 0.3 eV (16%). It moved their changes of work function, which depend strongly on the packing, by about 0.14 eV (12%) on average, and by up to 1.6 eV. Finer k-points moved 16 layers' energies by at most 0.02 eV (0.3% on average). The layer is a perfect crystal with at most three molecules in its cell, on a flat face. So small a cell can space the heads unevenly, which overstates a layer's crowding. A real layer has disordered chains, domains and pinholes, and may rebuild the face, as thiolates do on Cu, Ag and Au by binding adatoms. The search started from the stated form of the head, with acidic protons free to move, so another form may be lower. No barrier to forming the layer, or to its falling apart, was calculated. The energies leave out the entropy that a gas loses on binding, and any solvent, so they don't by themselves say which density forms. ", "face": {"name": "bare RuAl(110)", "made": "The slab was cut from the bulk crystal, with 4 atomic layers. The lowest 2 are held at the bulk's places. It keeps the lattice constants of r²SCAN+rVV10, and was relaxed again in each layer's own cell.", "caveat": "In r²SCAN+rVV10 this slab is slightly lower with weak magnetic moments, which may be an artefact of the functional."}, "molecule": {"formula": "C₁₈H₃₈S", "smiles": "SCCCCCCCCCCCCCCCCCC", "R": "octadecyl"}, "equation": "R–SH → RS* + ½ H₂", "notation": "* marks what is on the face, and a negative energy is downhill from the clean face and the gas. A tilt is from the face's normal, and the thickness runs from the clean face's highest atom to each molecule's highest, both other than H, and is averaged over the cell's molecules. The change of work function is that of the vacuum level over the face, against that under the slab.", "layers": [{"molecules_per_nm²": 5.32, "area_per_molecule_Å²": 18.8, "molecules_in_the_cell": 2, "k_points": "6×8", "energy_of_the_equation_per_molecule_eV": {"rev-vdW-DF2": -3.4, "r²SCAN+rVV10": -3.52, "optB88-vdW": -3.96, "BEEF-vdW": -2.54}, "energy_per_area_in_rev-vdW-DF2_eV_per_nm²": -18.1, "change_of_work_function_eV": {"rev-vdW-DF2": -1.47, "r²SCAN+rVV10": -1.47, "optB88-vdW": -1.41, "BEEF-vdW": -1.33}, "work_function_of_the_clean_slab_eV": {"rev-vdW-DF2": 4.96, "r²SCAN+rVV10": 4.81, "optB88-vdW": 4.91, "BEEF-vdW": 4.91}, "tilt_of_each_tail_degrees": [26, 27], "thickness_Å": 22.6, "gauche_bonds_within_the_cell's_tails": 0, "each_molecule's_bonds_to_the_face_Å": ["S–Ru 2.30, S–Ru 2.39", "S–Ru 2.30, S–Ru 2.38"], "packings_relaxed_with_the_potential": 80, "DFT's_other_packings_above_it_eV_per_molecule": [0.06, 0.15]}, {"molecules_per_nm²": 3.99, "area_per_molecule_Å²": 25.1, "molecules_in_the_cell": 1, "k_points": "9×9", "energy_of_the_equation_per_molecule_eV": {"rev-vdW-DF2": -3.65, "r²SCAN+rVV10": -3.77, "optB88-vdW": -4.16, "BEEF-vdW": -2.94}, "energy_per_area_in_rev-vdW-DF2_eV_per_nm²": -14.6, "change_of_work_function_eV": {"rev-vdW-DF2": -1.24, "r²SCAN+rVV10": -1.25, "optB88-vdW": -1.2, "BEEF-vdW": -1.12}, "work_function_of_the_clean_slab_eV": {"rev-vdW-DF2": 4.97, "r²SCAN+rVV10": 4.81, "optB88-vdW": 4.92, "BEEF-vdW": 4.91}, "tilt_of_each_tail_degrees": [46], "thickness_Å": 18.0, "gauche_bonds_within_the_cell's_tails": 0, "each_molecule's_bonds_to_the_face_Å": ["S–Ru 2.33, S–Ru 2.34"], "packings_relaxed_with_the_potential": 65, "DFT's_other_packings_above_it_eV_per_molecule": [0.15, 0.15]}, {"molecules_per_nm²": 3.19, "area_per_molecule_Å²": 31.3, "molecules_in_the_cell": 2, "k_points": "4×8", "energy_of_the_equation_per_molecule_eV": {"rev-vdW-DF2": -3.6, "r²SCAN+rVV10": -3.72, "optB88-vdW": -4.1, "BEEF-vdW": -2.92}, "energy_per_area_in_rev-vdW-DF2_eV_per_nm²": -11.5, "change_of_work_function_eV": {"rev-vdW-DF2": -1.04, "r²SCAN+rVV10": -1.06, "optB88-vdW": -1.01, "BEEF-vdW": -0.94}, "work_function_of_the_clean_slab_eV": {"rev-vdW-DF2": 4.96, "r²SCAN+rVV10": 4.82, "optB88-vdW": 4.92, "BEEF-vdW": 4.91}, "tilt_of_each_tail_degrees": [56, 56], "thickness_Å": 15.2, "gauche_bonds_within_the_cell's_tails": 0, "each_molecule's_bonds_to_the_face_Å": ["S–Ru 2.33, S–Ru 2.34", "S–Ru 2.34, S–Ru 2.35"], "packings_relaxed_with_the_potential": 80, "DFT's_other_packings_above_it_eV_per_molecule": [0.03, 0.05, 0.11]}], "between_the_densities": {"molecules_per_nm²_with_the_lowest_energy_per_molecule": {"rev-vdW-DF2": 3.99, "r²SCAN+rVV10": 3.99, "optB88-vdW": 3.99, "BEEF-vdW": 3.99}, "one_density_is_within_0.05_eV_of_the_lowest_in_every_method": true, "energy_of_each_added_molecule_eV": {"from 3.19 to 3.99 per nm²": {"rev-vdW-DF2": -3.9, "r²SCAN+rVV10": -4.0, "optB88-vdW": -4.4, "BEEF-vdW": -3.0}, "from 3.99 to 5.32 per nm²": {"rev-vdW-DF2": -2.6, "r²SCAN+rVV10": -2.8, "optB88-vdW": -3.3, "BEEF-vdW": -1.3}}, "note": "An added molecule's energy is a small difference between two layers, which magnifies their errors several times."}, "structure_of_one_layer": {"molecules_per_nm²": 5.32, "cell_Å": [[-5.954, 4.21, 0.0], [-2.977, -4.21, 0.0], [0.0, 0.0, 48.0]], "atoms_Å": ["Ru -2.98 2.10 1.00 held", "Al -1.49 0.00 1.00 held", "Ru -2.98 0.00 3.10 held", "Al -4.47 -2.10 3.10 held", "Ru -2.98 2.11 5.21", "Al -4.47 -0.01 5.25", "Ru -5.95 0.02 7.68", "Al -4.46 2.11 7.24", "Ru -2.98 -2.10 1.00 held", "Al -7.44 0.00 1.00 held", "Ru 0.00 0.00 3.10 held", "Al -1.49 -2.10 3.10 held", "Ru -2.98 -2.11 5.21", "Al -1.49 -0.00 5.18", "Ru -3.01 0.01 7.39", "Al -4.48 -2.17 7.29", "Ru -5.95 2.10 1.00 held", "Al -4.47 0.00 1.00 held", "Ru -5.95 0.00 3.10 held", "Al -4.47 2.10 3.10 held", "Ru -5.95 2.09 5.21", "Al -7.44 0.01 5.24", "Ru -2.94 -4.18 7.38", "Al -1.47 -2.03 7.28", "S -7.67 0.05 9.33", "C -7.72 1.52 10.45", "C -7.61 1.06 11.89", "C -7.23 2.19 12.84", "C -6.86 1.72 14.24", "C -6.40 2.87 15.12", "C -6.05 2.47 16.55", "C -5.59 3.66 17.39", "C -5.33 3.32 18.85", "C -4.87 4.53 19.66", "C -4.66 4.23 21.14", "C -4.19 5.44 21.94", "C -4.01 5.17 23.43", "C -3.53 6.38 24.21", "C -3.36 6.11 25.70", "C -2.88 7.34 26.48", "C -2.68 7.09 27.98", "C -2.20 8.32 28.73", "C -2.01 8.09 30.23", "H -6.89 2.19 10.17", "H -8.66 2.06 10.25", "H -6.86 0.25 11.97", "H -8.57 0.60 12.21", "H -8.05 2.93 12.90", "H -6.37 2.73 12.40", "H -6.05 0.96 14.17", "H -7.72 1.21 14.70", "H -5.52 3.36 14.65", "H -7.19 3.65 15.15", "H -6.94 2.00 17.03", "H -5.26 1.69 16.54", "H -6.35 4.46 17.33", "H -4.67 4.08 16.94", "H -6.25 2.91 19.30", "H -4.57 2.52 18.92", "H -5.61 5.34 19.55", "H -3.93 4.92 19.23", "H -5.61 3.85 21.58", "H -3.93 3.41 21.26", "H -3.24 5.81 21.51", "H -4.92 6.27 21.80", "H -4.97 4.81 23.85", "H -3.29 4.33 23.56", "H -4.25 7.21 24.07", "H -2.58 6.74 23.78", "H -2.64 5.28 25.84", "H -4.31 5.76 26.13", "H -1.92 7.69 26.04", "H -3.60 8.17 26.34", "H -3.64 6.74 28.42", "H -1.96 6.26 28.12", "H -2.91 9.15 28.57", "H -1.24 8.66 28.28", "H -1.65 9.00 30.74", "H -1.27 7.29 30.42", "H -2.96 7.79 30.71", "S -7.21 -4.45 9.31", "C -7.26 -3.23 10.70", "C -5.92 -3.00 11.41", "C -6.19 -2.58 12.86", "C -4.97 -2.12 13.66", "C -5.32 -1.87 15.14", "C -4.20 -1.24 15.97", "C -4.54 -1.13 17.46", "C -3.50 -0.37 18.28", "C -3.83 -0.29 19.78", "C -2.82 0.54 20.58", "C -3.15 0.61 22.08", "C -2.16 1.47 22.87", "C -2.48 1.55 24.37", "C -1.50 2.42 25.16", "C -1.83 2.50 26.65", "C -0.85 3.36 27.45", "C -1.19 3.43 28.94", "C -0.20 4.28 29.74", "H -7.68 -2.28 10.34", "H -7.98 -3.69 11.40", "H -5.35 -2.23 10.87", "H -5.31 -3.92 11.39", "H -6.66 -3.43 13.39", "H -6.95 -1.78 12.87", "H -4.57 -1.19 13.21", "H -4.17 -2.87 13.60", "H -6.22 -1.23 15.20", "H -5.61 -2.84 15.60", "H -3.27 -1.84 15.86", "H -3.97 -0.24 15.56", "H -4.67 -2.14 17.88", "H -5.52 -0.62 17.57", "H -2.51 -0.84 18.15", "H -3.40 0.66 17.88", "H -3.88 -1.31 20.19", "H -4.84 0.14 19.91", "H -1.81 0.11 20.45", "H -2.78 1.56 20.17", "H -4.17 1.02 22.21", "H -3.17 -0.41 22.50", "H -1.14 1.07 22.74", "H -2.14 2.49 22.45", "H -2.50 0.53 24.80", "H -3.51 1.95 24.50", "H -1.49 3.44 24.73", "H -0.48 2.02 25.03", "H -2.86 2.89 26.78", "H -1.85 1.48 27.08", "H 0.17 2.96 27.32", "H -0.84 4.38 27.03", "H -1.21 2.41 29.36", "H -2.21 3.84 29.07", "H -0.46 4.32 30.80", "H -0.17 5.32 29.36", "H 0.83 3.88 29.66"]}, "run_times": ["rev-vdW-DF2 relaxation of a molecule in VASP, with the learned potential PET-MAD-S choosing the steps, 2 runs (57 atoms): 484 to 577 s each on 32 vCPUs (AMD EPYC).", "single points of a molecule in VASP, in rev-vdW-DF2, optB88-vdW, BEEF-vdW (57 atoms): 556 s on 32 vCPUs (AMD EPYC).", "single points of a molecule in VASP, in r²SCAN+rVV10 (57 atoms): 564 s on 32 vCPUs (AMD EPYC).", "rev-vdW-DF2 relaxation of a molecule in VASP, with the learned potential PET-MAD-S choosing the steps (2 atoms): 160 s on 8 vCPUs (AMD EPYC).", "single points of a molecule in VASP, in rev-vdW-DF2, optB88-vdW, BEEF-vdW (2 atoms): 206 s on 8 vCPUs (AMD EPYC).", "single points of a molecule in VASP, in r²SCAN+rVV10 (2 atoms): 183 s on 8 vCPUs (AMD EPYC).", "search over packings with the learned potential PET-MAD-S and D3, 3 runs (136 to 152 atoms): 502 to 1,034 s each on 32 vCPUs (AMD EPYC, Intel Xeon).", "rev-vdW-DF2 relaxation in VASP, with the learned potential PET-MAD-S choosing the steps, 10 runs (72 to 152 atoms): 1,060 to 8,403 s each on 32 vCPUs (AMD EPYC, Intel Xeon).", "rev-vdW-DF2 relaxation in VASP, with the learned potential PET-MAD-S choosing the steps, 8 runs (16 to 40 atoms): 626 to 2,233 s each on 16 vCPUs (AMD EPYC).", "single points in VASP, in rev-vdW-DF2, optB88-vdW, BEEF-vdW, 5 runs (72 to 152 atoms): 2,236 to 6,187 s each on 32 vCPUs (AMD EPYC).", "single points in VASP, in r²SCAN+rVV10, 6 runs (16 to 152 atoms): 1,686 to 12,216 s each on 32 vCPUs (AMD EPYC, Intel Xeon).", "single points in VASP, in rev-vdW-DF2, with spin, 3 runs (72 to 152 atoms): 905 to 2,234 s each on 32 vCPUs (AMD EPYC, Intel Xeon).", "single points in VASP, in rev-vdW-DF2, optB88-vdW, BEEF-vdW, 5 runs (16 to 40 atoms): 1,854 to 3,930 s each on 16 vCPUs (AMD EPYC).", "search over packings with the learned potential PET-MAD-S and D3 (72 atoms): 357 s on 16 vCPUs (AMD EPYC)."]}